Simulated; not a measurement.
{"material": "Pm-3m HoHg(110) on Pm-3m CsHgF₃(110)", "family": "metals on semiconductors and insulators", "design": {"substrate": "CsHgF3", "film": "HoHg", "fit": 1}, "method": "One abrupt interface between two stoichiometric slabs in vacuum, at 0 K, with the film strained to the substrate. Indices are on the axes of each space group's standard setting. Each crystal was relaxed beforehand in r²SCAN+rVV10 in VASP. The learned potential PET-MAD ranked its faces and endings, and with D3 chose the arrangement, and but for magnetic metals and some other magnets set the film's thinning and inner displacements and each slab's far face, which DFT holds as they are. r²SCAN+rVV10 in our DFT code (PAW, 480 eV, dipole correction) relaxed up to 6 Å on each side of the interface, and the same atoms of each slab alone, for up to three pairs of endings. The values are those of the pair with the highest work of separation less the cost of its two cuts, which is the potential's less what the bare slabs gain in DFT. Band edges are those of the unstrained bulk crystals in HSE06, plus any spin–orbit shift from r²SCAN in VASP, lined up by the atoms' potentials in each slab's middle, and followed to the interface along any field there.", "check_against_measurements": {"summary": "The barriers were compared with published measurements on 249 pairs, whatever face was measured and with a pair's two barriers related by its measured gap, and were 0.45 eV off for electrons and 0.53 for holes (root mean square), with the largest misses on wide gaps. Their differences between two substrates under one metal beat predicting none, though for electrons only narrowly without the gaps of over 5 eV, but those between two metals on one substrate didn't: they were 0.44 eV off against 0.38, though 70% of those measured at 0.2 eV or more had the right sign. The works were compared with those of 62 pairs, mostly from liquid drops on ceramics or glass and then raised by 28% (the median by which the solid metals' calculated surface energies exceed their liquids' measured surface tensions), and were 0.76 J/m² too high on average, most of all on nitrides, SiC and diamond, and their differences were worse than predicting none (1.04 against 0.54 J/m²). The dipole is unchecked. Where two metals' barriers were calculated to differ by 0.65 eV or more, the measured difference was typically a third of that, so a ranking of metals is the calculation's, and may not hold in real contacts. The 25 electron barriers that were calculated at 0.6 eV or less, with 1.5 eV or more for holes, were 0.5 eV too low on average. About a fifth of the library was added after this comparison: most of its magnets, ordered alloys and semimetals, every crystal of over 24 atoms, and those with Pr, Nd or a noble gas. Eleven electron barriers with those metals, seven of them Cr's, were then 0.77 eV off, or 0.43 without Cr on BN, which was 2.2 eV too low. Three more were stopped unfinished.", "properties": {"electron barrier": {"bar": "missed, with an error in a change of substrate of 0.63 eV, against a bar of 0.40 and 1.31 for predicting no change", "least_change_taken_as_resolved": "0.65 eV"}, "hole barrier": {"bar": "missed, with an error in a change of substrate of 0.80 eV, against a bar of 0.40 and 1.71 for predicting no change", "least_change_taken_as_resolved": "0.8 eV"}}, "failed": {"a barrier's change between two metals on one substrate": "an error of 0.44 eV, against a bar of 0.40 and 0.38 for predicting no change", "work of separation": "an error in a change of 1.04 J/m², against a bar of 0.45 and 0.54 for predicting no change"}}, "known_limit": "Against measurements of liquid metals on crystals with a gap, this method's works of separation did worse than predicting no change. They are those of ideal, clean faces, and can be many times the measured ones, above all on diamond, SiC and nitrides. Where our DFT code holds a lanthanide's 4f shell in the core, it uses pslibrary's PAW files with an added f projector. That projector was set by agreement with VASP, so a repeat in VASP isn't wholly independent.", "warnings": ["The 4f electrons of Ho are held in the core, as for a trivalent atom, by pslibrary's PAW files with an added f projector that was set by agreement with VASP.", "Nothing tests how far the two crystals would react in time, or whether this interface could be grown. Other faces, endings or oxygen contents can give very different values."], "caution": "Some of these results are doubtful; see the notes after them.", "substrate": {"formula": "CsHgF3", "space_group": "Pm-3m", "lattice_lengths_A": [4.573, 4.573, 4.573], "face": "(110)", "cells_in_the_ending": 1, "outer_planes_before_relaxing": "F, CsHgF at 1.6 Å (the cut goes through a plane of F₂, and leaves it partly filled, with F)", "on_the_relaxed_bare_face": "each element's outermost atom lies at a depth of 0.0 Å for F, 1.2 Å for Hg and 1.3 Å for Cs", "hse06_gap_eV": 2.33, "r2scan_rvv10_gap_without_spin_orbit_coupling_eV": 1.19, "spin_orbit_coupling_included": true, "bare_ionisation_energy_eV": 7.56, "bare_electron_affinity_eV": 5.23}, "film": {"formula": "HoHg", "space_group": "Pm-3m", "lattice_lengths_A": [3.66, 3.66, 3.66], "face": "(110)", "cells_in_the_ending": 1, "outer_planes_before_relaxing": "HoHg, HoHg at 2.6 Å", "on_the_relaxed_bare_face": "each element's outermost atom lies at a depth of 0.0 Å for Ho and 0.0 Å for Hg", "note": "The lattice lengths are the unstrained crystal's, and the bare levels the strained film's.", "bare_work_function_eV": 3.8}, "fit": "3 cells of HoHg(110) on 2 of CsHgF₃(110), with [1-11] along [1-10], in 59.1 Å² and 100 atoms; the film is strained by +2.0% and +2.0% in the plane and −1.5% along its normal", "values": {"electron_barrier_eV": 0.14, "hole_barrier_eV": 2.19, "work_of_separation_J_per_m2": 3.55, "shortest_distance_across_A": 2.02, "interface_dipole_eV": -1.57}, "standard_errors": {"electron_barrier_eV": 0.2, "hole_barrier_eV": 0.2, "interface_dipole_eV": 0.2}, "definitions": {"electron_barrier_eV": "The substrate's conduction edge less the Fermi level.", "hole_barrier_eV": "The Fermi level less the substrate's valence edge.", "work_of_separation_J_per_m2": "The energy to part the interface into two relaxed slabs, with the film still strained.", "shortest_distance_across_A": "The shortest distance between an atom of the substrate and one of the film.", "interface_dipole_eV": "How far joining raises the film's levels against the substrate's, from where a common vacuum level puts them.", "standard_errors": "Rough allowances for tied endings, a field in a slab, charge in r²SCAN's bands or a semimetal's gap on the k-mesh. They aren't statistical, and leave out the method's own error."}, "search": ["the learned potential PET-MAD, with D3's dispersion, relaxed 32 placings, and has a work of separation of 3.44 J/m² for this one", "CsHgF₃ ends, before relaxing and in one cell of its face, in F, CsHgF at 1.6 Å (the cut goes through a plane of F₂, and leaves it partly filled, with F)", "HoHg ends, before relaxing and in one cell of its face, in HoHg, HoHg at 2.6 Å", "the potential has no spin, and was given Y in place of Ho"], "other_endings": [], "bonding": "shortest distance across 2.02 Å (Ho–F, the film's atom first); contacts within 1.17 times their covalent radii and 0.7 Å of both atoms' shortest: Ho–F 10.1 per nm² at 2.02–2.19 Å, Hg–Hg 1.7 per nm² at 3.04 Å", "structure": {"cell_A": [[0.0, 6.467, 0.0], [-9.145, 0.0, 0.0], [0.0, 0.0, 48.0]], "symbols": "F Cs Hg F F F Cs Hg F F F Cs Hg F F F Cs Hg F F F Cs Hg F F F Cs Hg F F F Cs Hg F F F Cs Hg F F F Cs Hg F F F Cs Hg F F F Cs Hg F F F Cs Hg F F F Cs Hg F F F Cs Hg F F Ho Hg Ho Hg Ho Hg Ho Hg Ho Hg Ho Hg Ho Hg Ho Hg Ho Hg Ho Hg Ho Hg Ho Hg Ho Hg Ho Hg Ho Hg", "substrate_atoms": 70, "positions_from_the_learned_potential_A": [[-2.29, 4.93, 6.79], [-4.57, 6.31, 8.08], [-2.28, 3.24, 8.02], [-4.57, 2.89, 8.11], [-2.29, 1.61, 9.43], [-2.29, 4.86, 9.81], [-4.57, 3.27, 11.27], [-2.28, 0.06, 11.27], [-4.57, 0.11, 11.27], [-2.29, 4.85, 12.88], [-2.29, 1.62, 12.88], [-4.57, 0.0, 14.5], [-2.29, 3.23, 14.5], [-4.57, 3.23, 14.5], [-2.29, 1.62, 16.12], [-2.29, 4.85, 16.12], [-4.57, 3.23, 17.73], [-2.29, 0.0, 17.73], [-4.57, 0.0, 17.73], [-2.29, 4.85, 19.35], [-2.29, 1.62, 19.35], [-4.57, 0.0, 20.97], [-2.29, 3.23, 20.97], [-4.57, 3.23, 20.97], [-2.29, 1.62, 22.58], [-2.29, 4.85, 22.58], [-4.59, 3.26, 24.06], [-2.28, 0.02, 24.19], [-4.57, 0.02, 24.05], [-2.34, 4.86, 25.81], [-2.33, 1.68, 25.91], [-4.54, 0.04, 26.9], [-2.89, 3.12, 27.78], [-4.82, 5.71, 29.63], [-2.16, 6.05, 28.9], [-6.86, 4.93, 6.79], [-0.0, 6.31, 8.08], [-6.86, 3.24, 8.02], [-9.14, 2.89, 8.11], [-6.86, 1.61, 9.43], [-6.86, 4.86, 9.81], [-9.14, 3.27, 11.27], [-6.86, 0.06, 11.27], [-9.14, 0.11, 11.27], [-6.86, 4.85, 12.88], [-6.86, 1.62, 12.88], [0.0, 0.0, 14.5], [-6.86, 3.23, 14.5], [0.0, 3.23, 14.5], [-6.86, 1.62, 16.12], [-6.86, 4.85, 16.12], [0.0, 3.23, 17.73], [-6.86, 0.0, 17.73], [0.0, 0.0, 17.73], [-6.86, 4.85, 19.35], [-6.86, 1.62, 19.35], [0.0, 0.0, 20.97], [-6.86, 3.23, 20.97], [0.0, 3.23, 20.97], [-6.86, 1.62, 22.58], [-6.86, 4.85, 22.58], [-9.14, 3.22, 24.18], [-6.86, 0.0, 24.22], [-9.13, 6.46, 24.14], [-6.78, 4.83, 25.94], [-6.85, 1.58, 25.94], [-9.13, 6.32, 27.02], [-6.46, 3.28, 27.97], [-0.26, 2.73, 28.42], [-7.68, 0.77, 29.56], [-0.0, 2.41, 41.17], [-0.0, 5.64, 41.21], [-7.61, 4.56, 38.61], [-1.53, 3.49, 38.62], [-9.14, 2.41, 36.01], [-9.14, 5.64, 36.01], [-7.59, 4.42, 33.49], [-1.54, 3.52, 33.44], [-9.08, 2.3, 30.38], [-9.13, 5.35, 31.22], [-3.05, 4.56, 41.17], [-3.05, 1.33, 41.21], [-1.52, 0.25, 38.61], [-4.58, 5.64, 38.62], [-3.04, 4.56, 36.01], [-3.04, 1.33, 36.01], [-1.56, 0.31, 33.37], [-4.5, 5.68, 33.4], [-2.95, 4.86, 30.37], [-3.01, 1.74, 30.99], [-6.1, 0.25, 41.17], [-6.1, 3.49, 41.21], [-4.57, 2.4, 38.61], [-7.62, 1.33, 38.62], [-6.09, 0.25, 36.01], [-6.09, 3.48, 36.01], [-4.55, 2.49, 33.43], [-7.72, 1.2, 33.44], [-6.13, 0.25, 30.96], [-6.18, 3.41, 31.01]], "relaxed_positions_A": [[-2.29, 4.93, 6.79], [-4.57, 6.31, 8.08], [-2.28, 3.24, 8.02], [-4.57, 2.89, 8.11], [-2.29, 1.61, 9.43], [-2.29, 4.86, 9.81], [-4.57, 3.27, 11.27], [-2.28, 0.06, 11.27], [-4.57, 0.11, 11.27], [-2.29, 4.85, 12.88], [-2.29, 1.62, 12.88], [-4.57, 0.0, 14.5], [-2.29, 3.23, 14.5], [-4.57, 3.23, 14.5], [-2.29, 1.62, 16.12], [-2.29, 4.85, 16.12], [-4.57, 3.23, 17.73], [-2.29, 0.0, 17.73], [-4.57, 0.0, 17.73], [-2.29, 4.85, 19.35], [-2.29, 1.62, 19.35], [-4.57, 0.0, 20.97], [-2.29, 3.23, 20.97], [-4.57, 3.23, 20.97], [-2.29, 1.62, 22.58], [-2.29, 4.85, 22.58], [-4.59, 3.25, 24.1], [-2.28, 0.02, 24.19], [-4.56, 0.04, 23.97], [-2.32, 4.86, 25.75], [-2.3, 1.64, 25.89], [-4.54, -0.01, 26.85], [-2.92, 3.03, 27.84], [-4.78, 5.81, 29.6], [-2.19, 5.92, 28.86], [-6.86, 4.93, 6.79], [-0.0, 6.31, 8.08], [-6.86, 3.24, 8.02], [-9.14, 2.89, 8.11], [-6.86, 1.61, 9.43], [-6.86, 4.86, 9.81], [-9.14, 3.27, 11.27], [-6.86, 0.06, 11.27], [-9.14, 0.11, 11.27], [-6.86, 4.85, 12.88], [-6.86, 1.62, 12.88], [0.0, 0.0, 14.5], [-6.86, 3.23, 14.5], [0.0, 3.23, 14.5], [-6.86, 1.62, 16.12], [-6.86, 4.85, 16.12], [0.0, 3.23, 17.73], [-6.86, 0.0, 17.73], [0.0, 0.0, 17.73], [-6.86, 4.85, 19.35], [-6.86, 1.62, 19.35], [0.0, 0.0, 20.97], [-6.86, 3.23, 20.97], [0.0, 3.23, 20.97], [-6.86, 1.62, 22.58], [-6.86, 4.85, 22.58], [-9.13, 3.23, 24.22], [-6.86, 0.01, 24.2], [-9.14, 6.49, 24.1], [-6.81, 4.85, 25.82], [-6.83, 1.58, 25.88], [-9.13, 6.36, 27.05], [-6.36, 3.33, 28.04], [-0.29, 2.95, 28.68], [-7.67, 0.9, 29.58], [-0.01, 2.39, 41.09], [-0.01, 5.62, 41.12], [-7.62, 4.54, 38.53], [-1.53, 3.47, 38.54], [-9.15, 2.39, 35.93], [-9.15, 5.62, 35.93], [-7.58, 4.43, 33.47], [-1.53, 3.51, 33.43], [-9.07, 2.29, 30.55], [-9.19, 5.41, 31.24], [-3.05, 4.54, 41.09], [-3.05, 1.31, 41.12], [-1.52, 0.23, 38.53], [-4.58, 5.62, 38.54], [-3.05, 4.54, 35.93], [-3.05, 1.31, 35.93], [-1.58, 0.28, 33.37], [-4.49, 5.63, 33.3], [-3.01, 4.8, 30.35], [-3.0, 1.67, 31.04], [-6.1, 0.23, 41.09], [-6.1, 3.46, 41.12], [-4.57, 2.38, 38.53], [-7.63, 1.31, 38.54], [-6.1, 0.23, 35.93], [-6.1, 3.46, 35.93], [-4.59, 2.43, 33.42], [-7.72, 1.17, 33.42], [-6.17, 0.2, 30.92], [-6.11, 3.4, 31.06]], "largest_force_eV_per_A": 0.04}, "notes_on_the_results": {"warnings": ["CsHgF₃'s bare levels, and so the dipole, are those of its partly filled plane, and may be far from a real surface's. So may the line-up, where the crystals hardly bond.", "The Fermi level has reached r²SCAN's own conduction band, whose carriers hold it back, so the barriers are less sure. The edges are read just behind the relaxed atoms.", "The joined cell has rearranged, moving an atom of F in CsHgF₃ by 3.4 Å, and another search could end elsewhere.", "The crystals have begun to react or mix, and the values include that. These atoms have lost at least half of their shortest bonds to their own crystal, and are bonded to the other: 4 F of CsHgF₃ (from Hg to Ho) and 1 Hg of CsHgF₃ (from F to Hg)."]}, "run_times": ["structure search with the learned potential PET-MAD and D3 (100 atoms): 433 s on 16 vCPUs (AMD EPYC).", "r²SCAN+rVV10 potentials and edges of a bulk crystal in our DFT code (5 atoms): 5 s on 16 vCPUs (AMD EPYC).", "HSE06 band edges of a bulk crystal in our DFT code (5 atoms): 5 s on 16 vCPUs (AMD EPYC).", "r²SCAN+rVV10 relaxation of a slab in our DFT code, 3 runs (30 to 100 atoms): 70 to 602 s each on 16 vCPUs (AMD EPYC, Intel Xeon).", "r²SCAN+rVV10 single point of a slab in our DFT code, 3 runs (30 to 100 atoms): 69 to 633 s each on 16 vCPUs (Intel Xeon)."]}